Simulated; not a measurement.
{"series": "Pairs of Bi on a site of Si with a defect between the sites in silicon, at the charge 0", "what_changes": "the partner", "about": "These values are gathered from the members' own records, and the series may have further members that aren't given here. A pair of members is compared in the methods that have both. The methods disagree on it if two put it in opposite orders, each by more than any stated margin, and it's otherwise too close to tell if one is within that margin. Signs are counted likewise. A percentage is null where the mean size is within the margin. Agreement between methods doesn't show that they're right.", "quantities": [{"quantity": "the relaxation volume, in Å³", "methods_and_checks": ["Plane-wave PAW DFT, from supercells' stresses, with each method on its own lattice. Against measurements, and as a share of their mean size, HSE06 missed the volumes of 12 dopants in Si, Ge, GaAs and diamond by 20% on average, the pressure shifts of 16 levels in Si, Ge, GaAs and InP by 19%, and the traceless dipoles of 6 defects in Si and diamond by 26%, with every clear sign right. Most of those levels' shifts are largely the band's own. No other host was checked, and so no oxide or nitride."], "members": [{"member": "an interstitial Cl", "HSE06": 32.5, "DD-r²SCAN": 33.2, "r²SCAN": 33.2}, {"member": "an interstitial F", "HSE06": 22.7, "DD-r²SCAN": 23.1, "r²SCAN": 23.5}, {"member": "an interstitial H", "HSE06": 16.5, "DD-r²SCAN": 16.9, "r²SCAN": 17.2}, {"member": "an interstitial N", "HSE06": 22.9, "DD-r²SCAN": 23.0, "r²SCAN": 23.2}, {"member": "an interstitial Si", "HSE06": 26.2, "DD-r²SCAN": 27.2, "r²SCAN": 27.2}], "agreement": {"margin": 0.7, "all methods": {"on_each_member's_sign": {"agree": 5, "disagree": 0}, "on_each_pair's_order": {"agree": 9, "disagree": 0, "too_close_to_tell": 1}}, "DD-r²SCAN against HSE06": {"on_each_member's_sign": {"agree": 5, "disagree": 0}, "on_each_pair's_order": {"agree": 9, "disagree": 0, "too_close_to_tell": 1}, "mean_difference": 0.52, "mean_absolute_difference_as_percent_of_the_mean_size": 2.2, "mean_absolute_difference_in_changes_between_members_as_percent_of_their_mean_size": 5.9}, "r²SCAN against HSE06": {"on_each_member's_sign": {"agree": 5, "disagree": 0}, "on_each_pair's_order": {"agree": 9, "disagree": 0, "too_close_to_tell": 1}, "mean_difference": 0.7, "mean_absolute_difference_as_percent_of_the_mean_size": 2.9, "mean_absolute_difference_in_changes_between_members_as_percent_of_their_mean_size": 4.2}}}]}